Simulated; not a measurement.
{"what": "One Ar atom of 15 eV hits amorphous SiO₂ with 1.4 free OH per nm², along the normal, as an ion from a plasma would", "aimed_at": "a point 0.1 Å from the highest Si atom", "series": "Other records change one of the energy, the projectile, the angle, the aim and the surface.", "method": "Born–Oppenheimer dynamics on r²SCAN forces from plane-wave PAW DFT in VASP, at a cutoff of 400 eV, with the PAW files O_GW_new, Si_GW, H_GW and Ar_GW, the Γ point, Gaussian smearing of 0.08 eV and no dipole correction. Our script moved the atoms by velocity Verlet, with a varying time step. The slab was relaxed in r²SCAN, to forces of 0.12 eV/Å, and starts at rest, with no thermal or zero-point motion. The Ar arrives as a neutral atom with 15 eV far from the surface, and stands for an ion that has been neutralised on its way in. The atoms at the slab's back are on weak springs, with friction and a mass of at least 16 daltons, so that they take up the shock as a deep solid would. Atoms over 6.8 Å to the side of the first contact have a weaker friction, which takes up what would have spread sideways, unless the projectile has touched them or they're off their sites. Spin-polarised states are tried as atoms come loose. They're also tried every 70 steps while a bond is broken. If a trial's state is lower, and the atom or group that gains the moment is loose, that gets the difference back as motion, having been pulled back by too high a state. Otherwise the difference is lost. Whatever comes clear of the slab is taken out of the cell, and its energy is corrected for the rest of its way by calculating it and the slab apart. The run ends 60 fs after the last atom had 1 eV or was on its way out, or at a limit of time or steps. It goes on for up to 510 fs after the hardest collision while a halogen, or a projectile heavier than He, is driven in and most of the energy is potential, since it may then rebound. If a bond has changed, an atom other than H is over 2 Å from its place, or the slab has gained or lost an atom, it's then relaxed with its back held, which is a sudden quench.", "surface": "The slab was cut from a glass that the learned potential PET-MAD-S 1.6 quenched from the melt, and that r²SCAN+rVV10 relaxed to zero stress. Its lower part is held, and the cut bonds there are capped with H or OH. That potential chose which silanols to condense, and annealed the top, and r²SCAN+rVV10 then chose among several forms. This is one patch of 1.5 nm² of one glass, whose sites differ from each other and from other patches'. It has strained small rings, and hollows about 5 Å deep. Its two silanols are a vicinal pair, with no hydrogen bond. One top Si is strongly flattened, and may be unusually reactive. For this impact it was repeated sideways, to 2 times the area. The cell is Si₅₈O₁₁₆H₁₆, over 290 Å², and 10.0 Å thick. Here only 38 atoms count as its back, and the rest are free.", "known_errors": "This is one trajectory, and no yield or mean. The first collision changes smoothly with the aim and the energy, but what leaves and what damage stays can change wholly with a shift of a few tenths of an Å, as a real surface's vibrations would bring. The surface is undamaged, where one under a plasma is soon disordered. The electrons stay in their ground state, so an ion's neutralisation energy and any heating of the electrons are left out. Along the part of its path that lies no more than 1 Å outside the slab, Lindhard and Scharff's formula puts the projectile's loss to them at 0.2 eV (1% of its energy), which is only a rough guide for so slow an atom, and ignores the slab's gap, which should lessen it. The usual cells' sizes and frictions were tested with the learned potential NEP89 and a ZBL repulsion, on 780 impacts of Ar at 25 to 75 eV on 13 surfaces, against cells of about 800 to 1,500 atoms, which for the amorphous ones were wider but no deeper. The projectile's fate was the same in 97%, and the energy that it kept differed by a mean 0.4% of the impact's. Where either cell lost an atom off its top, both lost as many in about 70%. The counts of broken bonds differed by 28% of their mean. This sort of impact hasn't been checked against measurements.", "depths": "Depths count down from the host's top, which is the highest atom of its own elements in the slab at rest, outside any loose molecule, and are negative above that. Bonds are judged by distance.", "first_atoms_near_the_line_of_flight_in_r²SCAN": [{"atom": "O", "depth_Å": 0.0, "off_the_line_by_Å": 1.28, "bonded_to": "1 Si and 1 H", "its_shortest_bond_Å": 0.97, "Bader_charge_e": -1.51}, {"atom": "H", "depth_Å": -0.15, "off_the_line_by_Å": 1.96, "bonded_to": "1 O", "its_shortest_bond_Å": 0.97, "Bader_charge_e": 0.72}, {"atom": "Si", "depth_Å": 0.97, "off_the_line_by_Å": 0.1, "bonded_to": "4 O", "its_shortest_bond_Å": 1.62, "Bader_charge_e": 3.21}, {"atom": "O", "depth_Å": 0.55, "off_the_line_by_Å": 1.53, "bonded_to": "2 Si", "its_shortest_bond_Å": 1.66, "Bader_charge_e": -1.6}], "outcome_in_r²SCAN": "The Ar is reflected, and keeps 2.55 eV (17.0% of its energy). Nothing else leaves within 181 fs. No bond is left broken or new.", "the_trajectory_in_r²SCAN": {"fs": 181, "steps": 121, "the_projectile's_greatest_depth_Å": -0.55, "its_closest_approaches_Å": {"H": 2.36, "O": 1.98, "Si": 1.76}, "what_came_clear": [{"what": "Ar", "through": "the top", "clear_after_fs": 121, "kinetic_energy_far_away_eV": 2.55, "degrees_from_the_normal": 33, "turned_by_degrees": 147, "cost_of_the_rest_of_its_way_when_taken_out_eV": 0.02}], "greatest_kinetic_energy_of_one_of_the_slab's_atoms_eV": {"O": {"in_the_trajectory": 3.73, "from_a_head-on_collision_of_two_free_atoms": 12.25}, "Si": {"in_the_trajectory": 1.63, "from_a_head-on_collision_of_two_free_atoms": 14.54}, "H": {"in_the_trajectory": 0.18, "from_a_head-on_collision_of_two_free_atoms": 1.44}}, "where_the_energy_is_at_the_end_eV": {"the_motion_of_all_that_left": 2.55, "the_motion_of_all_that_stayed": 4.72, "potential_energy": 6.55, "taken_up_by_friction": 1.41, "lost_by_the_total's_error": -0.22}, "some_steps": {"columns": ["fs", "the projectile's depth, Å", "its kinetic energy, eV", "its nearest atom, Å", "the slab's kinetic energy, eV", "the potential energy, eV"], "rows": [[1.3, -3.09, 15.01, "O 3.35", 0.0, -0.02], [8.8, -2.46, 14.87, "O 2.77", 0.0, 0.11], [16.3, -1.83, 13.78, "O 2.26", 0.06, 1.13], [25.3, -1.16, 9.06, "O 1.98", 1.57, 4.33], [35.8, -0.65, 2.36, "Si 1.76", 5.15, 7.45], [40.3, -0.56, 0.93, "Si 1.81", 6.08, 7.95], [64.3, -0.93, 2.26, "O 2.60", 6.5, 6.22], [82.3, -1.45, 2.56, "O 3.38", 6.11, 6.35], [100.3, -1.98, 2.56, "O 3.56", 5.4, 7.03], [118.3, -2.51, 2.56, "O 3.67", 6.12, 6.17], [158.8, null, null, null, 4.6, 7.06]]}}, "the_hardest_collision": {"about": "The step with the greatest force on the projectile, before anything had left. Its potential energy counts from the slab at rest and the projectile far away, and is a single point in each method on r²SCAN's structures.", "fs": 35.8, "depth_Å": -0.65, "nearest_atom": "Si", "distance_Å": 1.76, "r²SCAN_force_eV_per_Å": 18.5, "the_projectile's_kinetic_energy_eV": 2.36, "potential_energy_eV": {"r²SCAN": 7.45, "r²SCAN+rVV10": 7.33, "PBEsol": 7.04, "RPBE": 7.96}, "the_methods'_spread": "0.92 eV, which is 6% of the impact's energy"}, "starting_structure": {"about": "36 atoms at and beneath the first contact, relaxed in r²SCAN. All places are in Cartesian Å, with x and y from the aim, and z from the host's top. The line of flight crosses x = y = 0 at z = -0.97.", "cell": [[11.864, 12.041, 0.0], [-12.232, 12.041, 0.0], [0.0, 0.0, 24.0]], "r²SCAN_gap_on_these_k-points_eV": 5.86, "atoms": ["H 0.15 -1.95 0.15", "O 0.62 -1.12 0.00", "O -4.28 0.32 -0.36", "H -4.22 1.28 -0.50", "O 0.68 1.37 -0.55", "O -3.68 -2.16 -0.64", "O -2.69 -4.56 -0.69", "O -1.71 -0.21 -0.81", "Si -0.09 -0.03 -0.97", "O 3.04 3.17 -1.00", "Si -3.26 -0.65 -1.16", "Si -3.99 -3.67 -1.21", "Si 1.74 2.24 -1.49", "O -1.26 5.05 -1.60", "Si 4.15 4.06 -1.87", "O 0.74 3.30 -2.20", "O 2.42 1.05 -2.39", "O 0.22 -0.27 -2.58", "O -1.36 -4.80 -2.70", "Si -0.22 4.47 -2.77", "O -3.43 -0.49 -2.79", "O -4.22 -3.36 -2.79", "Si 1.68 -0.12 -3.28", "O 2.29 -1.66 -3.39", "O 2.58 -4.38 -3.60", "Si -3.84 0.62 -3.90", "O -1.13 3.86 -3.97", "O -2.63 1.71 -3.98", "Si -1.08 -4.12 -4.14", "O 0.27 -3.23 -4.16", "Si 1.88 -3.02 -4.22", "O 4.42 0.78 -4.38", "Si -2.53 3.24 -4.48", "O -2.35 -3.16 -4.55", "O 1.80 0.52 -4.79", "Si 3.24 0.75 -5.52"]}, "run_times": ["r²SCAN relaxation in VASP, 2 runs (190 atoms): 3,736 to 6,048 s each on 32 vCPUs (Intel Xeon).", "single points of a free atom or molecule in VASP, in several spin states (r²SCAN) (1 atoms): 32 s on 16 vCPUs (AMD EPYC).", "a leg of a r²SCAN trajectory in VASP, 2 runs (191 atoms): 4,477 to 7,316 s each on 32 vCPUs (AMD EPYC).", "single points in VASP (r²SCAN, r²SCAN+rVV10, PBEsol, RPBE), 2 runs (190 to 191 atoms): 605 to 674 s each on 32 vCPUs (AMD EPYC).", "single points of a free atom or molecule in VASP, in several spin states (r²SCAN, r²SCAN+rVV10, PBEsol, RPBE) (1 atoms): 54 s on 16 vCPUs (AMD EPYC).", "r²SCAN single point in VASP, with Bader's charges by critic2 (190 atoms): 335 s on 32 vCPUs (AMD EPYC)."]}